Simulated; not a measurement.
{"series": "Wet etching by F⁻ with NH₄⁺, with 3 further water molecules: Si–OSiH₃, with OH or CH₃ on the centre", "what_changes": "the number of CH₃ groups on the centre", "about": "These values are gathered from the members' own records, and the series may have further members that aren't given here. A pair of members is compared in the methods that have both. The methods disagree on it if two put it in opposite orders, each by more than any stated margin, and it's otherwise too close to tell if one is within that margin. Signs are counted likewise. A percentage is null where the mean size is within the margin. Agreement between methods doesn't show that they're right.", "quantities": [{"quantity": "the free-energy barrier at 25 °C, in kJ/mol, as the largest rise from the separate reactants, their complex or an intermediate", "methods_and_checks": ["Each cluster is a free molecule, whose name gives the bond that breaks after a dash, or as atoms 1 and 2 of its SMILES, and one step's rate isn't a film's etch rate. The functionals' values are def2-TZVPD single points by PySCF 2.15.1, in SMD water unless another continuum is named, on B3LYP-D4's structures, which a learned potential proposed, and with B3LYP-D4's vibrations. Any CCSD(T) is Psi4 1.11's DLPNO, with MP2's correction to the basis limit and ωB97M-V's solvation. The separate reactants are the cluster alone, and the etchant with its waters, each at 1 mol/L but for water, which is pure. Every method's barrier is along the path whose top is the lowest found by ωB97M-V, though it may start from a minimum beside that path, and every method's highest free energy is on that same path, which needn't be the lowest by the other methods. These calculations missed their check against measurements. ωB97M-V's barriers are 13 kJ/mol (17%) off on average for molecules in water, and order 49 of 53 clearly different pairs rightly, but its differences are about as far off as the measured ones are large. Against films' etch rates it's 27 kJ/mol (30%) off for Si, Ge and their compounds, and 44 (54%) too low for metals' oxides. It orders only 24 of 35 clear pairs of films rightly, and wrongly makes nitride faster than silica in dilute HF, and Ge slower than Si in H₂O₂.", "The etchant's parts start together, and the cost of bringing them together from a dilute bath is left out."], "members": [{"member": "Si(OH)₃–OSiH₃", "note": "Associative. Its zero leaves out the coming together of F⁻ and NH₄⁺ from a dilute bath, whose free energy is −6 kJ/mol by ωB97M-V at 1 mol/L, from three waters round each.", "ωB97M-V": 71.8, "PBE0-D3(BJ)": 69.8, "r²SCAN-D4": 63.4, "LC-ωPBE-D3(BJ)": 81.3, "ωB97M-V in C-PCM": 64.5}, {"member": "Si(CH₃)(OH)₂–OSiH₃", "note": "Associative. Its zero leaves out the coming together of F⁻ and NH₄⁺ from a dilute bath, whose free energy is −6 kJ/mol by ωB97M-V at 1 mol/L, from three waters round each.", "ωB97M-V": 76.4, "PBE0-D3(BJ)": 75.0, "r²SCAN-D4": 69.0, "LC-ωPBE-D3(BJ)": 84.8, "ωB97M-V in C-PCM": 70.5}, {"member": "Si(CH₃)₂(OH)–OSiH₃", "note": "Associative. Its zero leaves out the coming together of F⁻ and NH₄⁺ from a dilute bath, whose free energy is −6 kJ/mol by ωB97M-V at 1 mol/L, from three waters round each.", "ωB97M-V": 85.3, "PBE0-D3(BJ)": 85.1, "r²SCAN-D4": 82.2, "LC-ωPBE-D3(BJ)": 94.3, "ωB97M-V in C-PCM": 76.7}, {"member": "Si(CH₃)₃–OSiH₃", "note": "Associative. Its zero leaves out the coming together of F⁻ and NH₄⁺ from a dilute bath, whose free energy is −6 kJ/mol by ωB97M-V at 1 mol/L, from three waters round each.", "ωB97M-V": 92.8, "PBE0-D3(BJ)": 96.7, "r²SCAN-D4": 94.3, "LC-ωPBE-D3(BJ)": 101.1, "ωB97M-V in C-PCM": 88.5}], "agreement": {"margin": 4.0, "all methods": {"on_each_member's_sign": {"agree": 4, "disagree": 0}, "on_each_pair's_order": {"agree": 5, "disagree": 0, "too_close_to_tell": 1}}, "PBE0-D3(BJ) against ωB97M-V": {"on_each_member's_sign": {"agree": 4, "disagree": 0}, "on_each_pair's_order": {"agree": 6, "disagree": 0}, "mean_difference": 0.075, "mean_absolute_difference_as_percent_of_the_mean_size": 2.3, "mean_absolute_difference_in_changes_between_members_as_percent_of_their_mean_size": 26.3}, "r²SCAN-D4 against ωB97M-V": {"on_each_member's_sign": {"agree": 4, "disagree": 0}, "on_each_pair's_order": {"agree": 6, "disagree": 0}, "mean_difference": -4.35, "mean_absolute_difference_as_percent_of_the_mean_size": 6.3, "mean_absolute_difference_in_changes_between_members_as_percent_of_their_mean_size": 47.3}, "LC-ωPBE-D3(BJ) against ωB97M-V": {"on_each_member's_sign": {"agree": 4, "disagree": 0}, "on_each_pair's_order": {"agree": 5, "disagree": 0, "too_close_to_tell": 1}, "mean_difference": 8.8, "mean_absolute_difference_as_percent_of_the_mean_size": 10.8, "mean_absolute_difference_in_changes_between_members_as_percent_of_their_mean_size": 5.8}, "ωB97M-V in C-PCM against ωB97M-V": {"on_each_member's_sign": {"agree": 4, "disagree": 0}, "on_each_pair's_order": {"agree": 6, "disagree": 0}, "mean_difference": -6.52, "mean_absolute_difference_as_percent_of_the_mean_size": 8.0, "mean_absolute_difference_in_changes_between_members_as_percent_of_their_mean_size": 19.9}}}, {"quantity": "the path's highest free energy above the separate reactants at 25 °C, in kJ/mol", "methods_and_checks": ["Each cluster is a free molecule, whose name gives the bond that breaks after a dash, or as atoms 1 and 2 of its SMILES, and one step's rate isn't a film's etch rate. The functionals' values are def2-TZVPD single points by PySCF 2.15.1, in SMD water unless another continuum is named, on B3LYP-D4's structures, which a learned potential proposed, and with B3LYP-D4's vibrations. Any CCSD(T) is Psi4 1.11's DLPNO, with MP2's correction to the basis limit and ωB97M-V's solvation. The separate reactants are the cluster alone, and the etchant with its waters, each at 1 mol/L but for water, which is pure. Every method's barrier is along the path whose top is the lowest found by ωB97M-V, though it may start from a minimum beside that path, and every method's highest free energy is on that same path, which needn't be the lowest by the other methods. These calculations missed their check against measurements. ωB97M-V's barriers are 13 kJ/mol (17%) off on average for molecules in water, and order 49 of 53 clearly different pairs rightly, but its differences are about as far off as the measured ones are large. Against films' etch rates it's 27 kJ/mol (30%) off for Si, Ge and their compounds, and 44 (54%) too low for metals' oxides. It orders only 24 of 35 clear pairs of films rightly, and wrongly makes nitride faster than silica in dilute HF, and Ge slower than Si in H₂O₂.", "The etchant's parts start together, and the cost of bringing them together from a dilute bath is left out."], "members": [{"member": "Si(OH)₃–OSiH₃", "ωB97M-V": 71.8, "PBE0-D3(BJ)": 69.8, "r²SCAN-D4": 63.4, "LC-ωPBE-D3(BJ)": 81.3, "ωB97M-V in C-PCM": 64.5}, {"member": "Si(CH₃)(OH)₂–OSiH₃", "ωB97M-V": 76.4, "PBE0-D3(BJ)": 75.0, "r²SCAN-D4": 69.0, "LC-ωPBE-D3(BJ)": 84.8, "ωB97M-V in C-PCM": 70.5}, {"member": "Si(CH₃)₂(OH)–OSiH₃", "ωB97M-V": 85.3, "PBE0-D3(BJ)": 85.1, "r²SCAN-D4": 82.2, "LC-ωPBE-D3(BJ)": 94.3, "ωB97M-V in C-PCM": 76.7}, {"member": "Si(CH₃)₃–OSiH₃", "ωB97M-V": 92.8, "PBE0-D3(BJ)": 96.7, "r²SCAN-D4": 94.3, "LC-ωPBE-D3(BJ)": 101.1, "ωB97M-V in C-PCM": 88.5}], "agreement": {"margin": 4.0, "all methods": {"on_each_member's_sign": {"agree": 4, "disagree": 0}, "on_each_pair's_order": {"agree": 5, "disagree": 0, "too_close_to_tell": 1}}, "PBE0-D3(BJ) against ωB97M-V": {"on_each_member's_sign": {"agree": 4, "disagree": 0}, "on_each_pair's_order": {"agree": 6, "disagree": 0}, "mean_difference": 0.075, "mean_absolute_difference_as_percent_of_the_mean_size": 2.3, "mean_absolute_difference_in_changes_between_members_as_percent_of_their_mean_size": 26.3}, "r²SCAN-D4 against ωB97M-V": {"on_each_member's_sign": {"agree": 4, "disagree": 0}, "on_each_pair's_order": {"agree": 6, "disagree": 0}, "mean_difference": -4.35, "mean_absolute_difference_as_percent_of_the_mean_size": 6.3, "mean_absolute_difference_in_changes_between_members_as_percent_of_their_mean_size": 47.3}, "LC-ωPBE-D3(BJ) against ωB97M-V": {"on_each_member's_sign": {"agree": 4, "disagree": 0}, "on_each_pair's_order": {"agree": 5, "disagree": 0, "too_close_to_tell": 1}, "mean_difference": 8.8, "mean_absolute_difference_as_percent_of_the_mean_size": 10.8, "mean_absolute_difference_in_changes_between_members_as_percent_of_their_mean_size": 5.8}, "ωB97M-V in C-PCM against ωB97M-V": {"on_each_member's_sign": {"agree": 4, "disagree": 0}, "on_each_pair's_order": {"agree": 6, "disagree": 0}, "mean_difference": -6.52, "mean_absolute_difference_as_percent_of_the_mean_size": 8.0, "mean_absolute_difference_in_changes_between_members_as_percent_of_their_mean_size": 19.9}}}]}